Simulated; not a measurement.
{"formula": "Y2Mg3Cu9", "space_group": "C222", "property": "Bader charges", "method": {"name": "r²SCAN, with Bader's analysis of the density", "program": "our DFT code", "known_error": "In our tests on over 100 crystals, our DFT code's and VASP's mean charges of an element differed by 0.01 e in the median, and by about 0.3 e at most, in perchlorates, where our DFT code's match a calculation with all the electrons."}, "notes": ["Sites are numbered by element in the order of the structure's list, and are given only where an element's atoms differ by 0.05 e or more.", "A Bader charge is not an oxidation state: in a salt it's usually smaller, and in an alloy it also counts how the atoms share the space.", "Our own script averages the atoms' charges, and gives any maximum of the density on a bond between two like atoms of a non-metal or metalloid to those atoms.", "Electrons between the atoms, as in an electride, count as an atom's unless the density has a maximum there."], "values": {"mean_charges_e": {"Y": 1.69, "Mg": 1.52, "Cu": -0.88}, "charges_of_unlike_sites_e": {"Mg1": 1.5, "Mg2": 1.5, "Mg3": 1.55, "Cu1": -0.45, "Cu2": -1.19, "Cu3": -0.7, "Cu4": -0.92}, "mean_basin_volumes_Å3": {"Y": 15.4, "Mg": 5.9, "Cu": 18.9}}, "structure": {"cell": {"a": 5.133, "b": 9.226, "c": 9.21}, "sites": [["Y", "4k", 0.25, 0.25, 0.7476], ["Mg", "2a", 0, 0, 0], ["Mg", "2b", 0, 0.5, 0], ["Mg", "2c", 0.5, 0, 0.5], ["Cu", "2d", 0, 0, 0.5], ["Cu", "4k", 0.25, 0.25, 0.066], ["Cu", "4k", 0.25, 0.25, 0.4403], ["Cu", "8l", 0.2646, 0.4374, 0.2559]], "relaxed_in": "r²SCAN", "starting_structure": "a guess, made by putting other elements into a known structure and scaling its cell"}, "ground_state": {"method": "r²SCAN", "program": "our DFT code", "energy_above_hull_meV_per_atom": 67, "magnetic_order": "none"}, "run_times": {"this_property": ["Our DFT code, r²SCAN single point with Bader charges (14 atoms, 384 k-points): 53 s on 16 vCPUs (Intel Xeon)."]}}